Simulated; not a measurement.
{"formula": "Ti3TaMn8", "space_group": "P3m1", "property": "Bader charges", "method": {"name": "r²SCAN, with Bader's analysis of the density", "program": "our DFT code", "known_error": "In our tests on over 100 crystals, our DFT code's and VASP's mean charges of an element differed by 0.01 e in the median, and by about 0.3 e at most, in perchlorates, where our DFT code's match a calculation with all the electrons."}, "notes": ["Sites are numbered by element in the order of the structure's list, and are given only where an element's atoms differ by 0.05 e or more.", "A range is over the atoms of one site, which the magnetic order or its distortion makes unlike.", "A Bader charge is not an oxidation state: in a salt it's usually smaller, and in an alloy it also counts how the atoms share the space.", "Our own script averages the atoms' charges, and gives any maximum of the density on a bond between two like atoms of a non-metal or metalloid to those atoms.", "Electrons between the atoms, as in an electride, count as an atom's unless the density has a maximum there.", "The values leave out spin–orbit coupling.", "The remaining notes are on the crystal's structure and ground state.", "A non-collinear magnetic order, of which none was calculated, may be lower.", "r²SCAN can give a metal moments that are too large, or that the real one lacks, and can choose the wrong order."], "caution": "The crystal's structure or ground state is in some doubt; see the notes after the results.", "structure": {"cell": {"a": 4.985, "c": 7.923}, "sites": [["Ti", "1a", 0, 0, 0], ["Ti", "1a", 0, 0, 0.3601], ["Ti", "1b", "1/3", "2/3", 0.497], ["Ta", "1b", "1/3", "2/3", 0.8593], ["Mn", "1c", "2/3", "1/3", 0.4296], ["Mn", "1c", "2/3", "1/3", 0.9298], ["Mn", "3d", 0.4948, 0.5052, 0.1795], ["Mn", "3d", 0.8385, 0.1615, 0.6793]], "relaxed_in": "r²SCAN", "starting_structure": "a guess, made by putting other elements into another crystal's structure, and relaxing or resizing it with learned potentials"}, "values": {"mean_charges_e": {"Ti": 1.22, "Ta": 0.4, "Mn": -0.51}, "charges_of_unlike_sites_e": {"Ti1": 1.25, "Ti2": 1.19, "Ti3": 1.23, "Mn1": -0.6, "Mn2": -0.46, "Mn3": {"from": -0.55, "to": -0.5}, "Mn4": {"from": -0.49, "to": -0.43}}, "mean_basin_volumes_Å3": {"Ti": 11.3, "Ta": 17.9, "Mn": 14.8}}, "ground_state": {"method": "r²SCAN", "program": "our DFT code", "energy_above_hull_meV_per_atom": 0, "magnetic_order": "antiferromagnetic"}, "notes_on_the_results": {"notes": ["The remaining notes are on the crystal's structure and ground state.", "In its magnetic order, a distortion strains the crystal by up to 1.5% and shifts atoms by up to 0.09 Å, which is averaged out in the structure that is given."]}, "run_times": {"this_property": ["Our DFT code, r²SCAN single point with Bader charges (24 atoms, 280 k-points, spin-polarised): 3.6 min on 16 vCPUs (AMD EPYC)."]}}